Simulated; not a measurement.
{"material": "Cmcm NiB(010) on Fm-3m MgO(100)", "family": "metals on semiconductors and insulators", "design": {"substrate": "MgO", "film": "NiB", "fit": 1}, "method": "One abrupt interface between two stoichiometric slabs in vacuum, at 0 K, with the film strained to the substrate. Indices are on the axes of each space group's standard setting. Each crystal was relaxed beforehand in r²SCAN+rVV10 in VASP. The learned potential PET-MAD ranked its faces and endings, and with D3 chose the arrangement, and but for magnetic metals and some other magnets set the film's thinning and inner displacements and each slab's far face, which DFT holds as they are. r²SCAN+rVV10 in our DFT code (PAW, 480 eV, dipole correction) relaxed up to 6 Å on each side of the interface, and the same atoms of each slab alone, for up to three pairs of endings. The values are those of the pair with the highest work of separation less the cost of its two cuts, which is the potential's less what the bare slabs gain in DFT. Band edges are those of the unstrained bulk crystals in HSE06, plus any spin–orbit shift from r²SCAN in VASP, lined up by the atoms' potentials in each slab's middle, and followed to the interface along any field there.", "check_against_measurements": {"summary": "The barriers were compared with published measurements on 249 pairs, whatever face was measured and with a pair's two barriers related by its measured gap, and were 0.45 eV off for electrons and 0.53 for holes (root mean square), with the largest misses on wide gaps. Their differences between two substrates under one metal beat predicting none, though for electrons only narrowly without the gaps of over 5 eV, but those between two metals on one substrate didn't: they were 0.44 eV off against 0.38, though 70% of those measured at 0.2 eV or more had the right sign. The works were compared with those of 62 pairs, mostly from liquid drops on ceramics or glass and then raised by 28% (the median by which the solid metals' calculated surface energies exceed their liquids' measured surface tensions), and were 0.76 J/m² too high on average, most of all on nitrides, SiC and diamond, and their differences were worse than predicting none (1.04 against 0.54 J/m²). The dipole is unchecked. Where two metals' barriers were calculated to differ by 0.65 eV or more, the measured difference was typically a third of that, so a ranking of metals is the calculation's, and may not hold in real contacts. The 25 electron barriers that were calculated at 0.6 eV or less, with 1.5 eV or more for holes, were 0.5 eV too low on average. About a fifth of the library was added after this comparison: most of its magnets, ordered alloys and semimetals, every crystal of over 24 atoms, and those with Pr, Nd or a noble gas. Eleven electron barriers with those metals, seven of them Cr's, were then 0.77 eV off, or 0.43 without Cr on BN, which was 2.2 eV too low. Three more were stopped unfinished.", "properties": {"electron barrier": {"bar": "missed, with an error in a change of substrate of 0.63 eV, against a bar of 0.40 and 1.31 for predicting no change", "least_change_taken_as_resolved": "0.65 eV"}, "hole barrier": {"bar": "missed, with an error in a change of substrate of 0.80 eV, against a bar of 0.40 and 1.71 for predicting no change", "least_change_taken_as_resolved": "0.8 eV"}}, "failed": {"a barrier's change between two metals on one substrate": "an error of 0.44 eV, against a bar of 0.40 and 0.38 for predicting no change", "work of separation": "an error in a change of 1.04 J/m², against a bar of 0.45 and 0.54 for predicting no change"}}, "known_limit": "Against measurements of liquid metals on crystals with a gap, this method's works of separation did worse than predicting no change. They are those of ideal, clean faces, and can be many times the measured ones, above all on diamond, SiC and nitrides. Our DFT code often warns that a k-mesh, which is shifted off Γ, lacks the crystal's symmetry. For 107 bulk crystals with that warning, the HSE06 gaps were within 0.1 eV of VASP's. Its effect on the slabs is untested.", "warnings": ["Nothing tests how far the two crystals would react in time, or whether this interface could be grown. Other faces, endings or oxygen contents can give very different values."], "substrate": {"formula": "MgO", "space_group": "Fm-3m", "lattice_lengths_A": [4.185, 4.185, 4.185], "face": "(100)", "cells_in_the_ending": 1, "outer_planes_before_relaxing": "MgO, MgO at 2.1 Å", "on_the_relaxed_bare_face": "each element's outermost atom lies at a depth of 0.0 Å for O and 0.0 Å for Mg", "hse06_gap_eV": 6.69, "r2scan_rvv10_gap_without_spin_orbit_coupling_eV": 5.78, "spin_orbit_coupling_included": false, "bare_ionisation_energy_eV": 6.4, "bare_electron_affinity_eV": -0.29}, "film": {"formula": "NiB", "space_group": "Cmcm", "lattice_lengths_A": [2.908, 7.304, 2.959], "face": "(010)", "cells_in_the_ending": 1, "outer_planes_before_relaxing": "Ni, B at 0.6 Å, B at 1.6 Å, Ni at 2.1 Å", "on_the_relaxed_bare_face": "each element's outermost atom lies at a depth of 0.0 Å for Ni and 0.4 Å for B", "note": "The lattice lengths are the unstrained crystal's, and the bare levels the strained film's.", "bare_work_function_eV": 5.13}, "fit": "1 cell of NiB(010) on 1 of MgO(100), with [001] along [011], in 8.8 Å² and 30 atoms; the film is strained by +1.8% and +0.0% in the plane and −0.5% along its normal", "values": {"electron_barrier_eV": 3.19, "hole_barrier_eV": 3.51, "work_of_separation_J_per_m2": 1.45, "shortest_distance_across_A": 2.16, "interface_dipole_eV": 2.23}, "standard_errors": {}, "definitions": {"electron_barrier_eV": "The substrate's conduction edge less the Fermi level.", "hole_barrier_eV": "The Fermi level less the substrate's valence edge.", "work_of_separation_J_per_m2": "The energy to part the interface into two relaxed slabs, with the film still strained.", "shortest_distance_across_A": "The shortest distance between an atom of the substrate and one of the film.", "interface_dipole_eV": "How far joining raises the film's levels against the substrate's, from where a common vacuum level puts them."}, "search": ["the learned potential PET-MAD, with D3's dispersion, relaxed 32 placings, and has a work of separation of 1.90 J/m² for this one", "MgO ends, before relaxing and in one cell of its face, in MgO, MgO at 2.1 Å", "NiB ends, before relaxing and in one cell of its face, in Ni, B at 0.6 Å, B at 1.6 Å, Ni at 2.1 Å"], "other_endings": [], "bonding": "shortest distance across 2.16 Å (Ni–O, the film's atom first); contacts within 1.17 times their covalent radii and 0.7 Å of both atoms' shortest: Ni–O 11.4 per nm² at 2.16 Å", "structure": {"cell_A": [[2.959, 0.0, 0.0], [0.0, 2.959, 0.0], [0.0, 0.0, 43.2]], "symbols": "Mg O Mg O Mg O Mg O Mg O Mg O Mg O Mg O Mg O Ni B B Ni Ni B B Ni Ni B B Ni", "substrate_atoms": 18, "positions_from_the_learned_potential_A": [[2.96, 2.96, 7.59], [1.48, 1.48, 7.57], [1.48, 1.48, 9.68], [2.96, 2.96, 9.69], [2.96, 2.96, 11.77], [1.48, 1.48, 11.79], [1.48, 1.48, 13.87], [0.0, 2.96, 13.87], [0.0, 0.0, 15.96], [1.48, 1.48, 15.96], [1.48, 1.48, 18.05], [2.96, 0.0, 18.05], [0.0, 0.0, 20.15], [1.48, 1.48, 20.14], [1.48, 1.48, 22.24], [0.0, 0.0, 22.23], [0.0, 0.0, 24.39], [1.48, 1.48, 24.3], [0.0, 1.48, 35.63], [1.48, 0.0, 35.23], [0.0, 0.0, 34.21], [1.48, 1.48, 33.6], [0.0, 2.96, 32.13], [1.48, 1.48, 31.57], [0.0, 1.48, 30.58], [1.48, 0.0, 30.02], [0.01, 1.48, 28.53], [1.49, 0.0, 27.95], [0.0, 0.0, 26.98], [1.48, 1.48, 26.46]], "relaxed_positions_A": [[2.96, 2.96, 7.59], [1.48, 1.48, 7.57], [1.48, 1.48, 9.68], [2.96, 2.96, 9.69], [2.96, 2.96, 11.77], [1.48, 1.48, 11.79], [1.48, 1.48, 13.87], [0.0, 2.96, 13.87], [0.0, 0.0, 15.96], [1.48, 1.48, 15.96], [1.48, 1.48, 18.05], [2.96, 0.0, 18.05], [0.0, 0.0, 20.16], [1.48, 1.48, 20.15], [1.48, 1.48, 22.25], [0.0, 0.0, 22.25], [0.0, 0.0, 24.38], [1.48, 1.48, 24.34], [0.0, 1.48, 35.71], [1.48, 0.0, 35.31], [0.0, 0.0, 34.29], [1.48, 1.48, 33.69], [0.0, 2.96, 32.21], [1.48, 1.48, 31.65], [0.0, 1.48, 30.65], [1.48, 0.0, 30.08], [0.0, 1.48, 28.6], [1.48, 0.0, 27.99], [0.0, 0.0, 27.02], [1.48, 1.48, 26.5]], "largest_force_eV_per_A": 0.071}, "run_times": ["structure search with the learned potential PET-MAD and D3 (30 atoms): 55 s on 16 vCPUs (Intel Xeon).", "r²SCAN+rVV10 potentials and edges of a bulk crystal in our DFT code (2 atoms): 6 s on 16 vCPUs (Intel Xeon).", "HSE06 band edges of a bulk crystal in our DFT code (2 atoms): 4 s on 16 vCPUs (AMD EPYC).", "r²SCAN+rVV10 relaxation of a slab in our DFT code, 3 runs (12 to 30 atoms): 15 to 79 s each on 16 vCPUs (AMD EPYC).", "r²SCAN+rVV10 single point of a slab in our DFT code, 3 runs (12 to 30 atoms): 10 to 42 s each on 16 vCPUs (AMD EPYC)."]}